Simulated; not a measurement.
{"series": "Thermal ALD on CoSi(100) from Co(acac)3", "what_changes": "the co-reactant", "about": "These values are gathered from the members' own records, and the series may have further members that aren't given here. A pair of members is compared in the methods that have both. The methods disagree on it if two put it in opposite orders, each by more than any stated margin, and it's otherwise too close to tell if one is within that margin. Signs are counted likewise. A percentage is null where the mean size is within the margin. Agreement between methods doesn't show that they're right.", "quantities": [{"quantity": "the lowest temperature at which the film grows, limited or not, in K", "methods_and_checks": ["Our own mean-field simulations of thermal ALD on one face of the film, every 25 °C from 50 to 650 °C, with rate constants from plane-wave DFT: rev-vdW-DF2's structures and vibrations, and each functional's single points. Doses are 10 Pa of the precursor for 2 s and 100 Pa of each co-reactant for 10 s. optB88-vdW is close kin to rev-vdW-DF2, and RPBE has no dispersion, which can give a molecule a false barrier to landing. The model has only the film's own surface and buries free carbon only where a quantity says so, so it can miss the decomposition that ends a real window. It assumes that by-products never return, so that an uphill cycle can run, that a dose of Si or B limits itself, and that just one layer of a compound film can react in a cycle, and mixes freely. It also assumes that H and a co-reactant's own species don't crowd the precursor's, though in DFT's layers they do. Many windows rest on that, so a note gives rev-vdW-DF2's value with shared crowding where it differs. Each cycle has its own list of steps, whose choice can change a carbon-bearing precursor's growth hundreds of times, and decide whether there is any. A full layer can jam, since a step's products need their whole size in it, which can give a false lack of growth. Growth can be very sensitive to those sizes: making one residue 7% smaller cut one cycle's a hundredfold, and giving fragments that differ only in H their own sizes, in place of one, moved some onsets by over 200 K, in several functionals alike. Growth counts as the film's where it's near its composition, the precursor doesn't go on depositing with its residues, and no one foreign solid stays favoured, with over one atom a nm² of its foreign elements on the face, through all the doses (in unlimited growth, the precursor's) of the last cycle, or of most of the last ones where they swing. One usually is after some dose, so a real film may be impure. Growth doesn't count as self-limited where a longer dose of the precursor, or of a co-reactant with Al or Zn, was found to raise the deposit steeply, to several layers. All four functionals put every checked deposition from a halide, a carbonyl or RuO4 too far uphill, by about half of its enthalpy's mean size, so a lack of growth, or etching, may be false even where they agree. This model missed our pass mark against published processes (70% of each outcome right, and temperatures within 50 K, better than guessing their median and 75% in order). So did an earlier version, whose cases guided its changes. It ran at its own doses, on flat faces, and is fitted to no case, but wasn't built blind to any. Growth counted, self-limited or not, at any temperature that the paper tried, unless one foreign solid stayed favoured. The figures are rev-vdW-DF2's. Its new cases are too few for a pass. Of 6 processes that grew the metal, it grew it in 3, but all of those are just old cases with one more dose. In 6 that grew an oxide or a nitride, it grew no metal, but nothing else either. For 7 precursors, its temperatures of decomposition were a mean 219 K from the published ones (42% of the absolute temperature; +162 K with its sign), or 120 K (23%; +40 K) if their carbon can become graphite, against 85 K for guessing their median. Many of the published ones are only upper bounds, and one is disputed. On the old cases, which are no test of the changes, it grew the metal in 19 of the 24 that did (RPBE in 4, and rev-vdW-DF2 in 2 if every adsorbate crowds every other), and wrongly in 3 of the 11 that didn't. It was off by 78 K (16%; +58 K) in 18 lowest reported temperatures of growth, against 47 K for guessing, and by 267 K (50%; +255 K) in 8 of decomposition, or 126 K (24%; +37 K) with graphite, against 86 K. Temperatures outside 50 to 650 °C count as those ends, and without graphite 9 of the 15 precursors didn't decompose below 650 °C. Most of the processes that grew the metal burn the ligands of Ru, Rh or Ir, and none confirms the model's growth from a chloride, or of a silicide or an aluminide. The model also missed our pass mark on published processes for Co, Cu, Ni, Pt, W and four nitrides, with no silicide or aluminide among them. They were listed beforehand, but the model was then changed after runs on closely related cycles, and a few weren't calculated. In rev-vdW-DF2 it grew the metal in 13 of 15 that did (7 if every adsorbate crowds every other, and 4 in RPBE), though two of those were only a Cu precursor's own decomposition. The count stayed at 13 until more of nitrogen's steps were added, which made it 14, but that came after these results had been seen, so the gain is no test. It grew the metal in just 2 of 12 more that had been set aside as poorer tests. It grew a conducting nitride in 2 of 10 that did, and only from 450 °C. Of 28 that gave an oxide, another nitride or nothing, it wrongly grew the conductor in 11 (4 with that crowding), and nothing in 14. With O₂ or O₃ as the only co-reactant, all 12 processes of Co, Cu, Ni and W really gave oxides, but it gave the metal in 7. It was off by a mean 122 K (23% of the absolute temperature; +89 K with its sign) in 11 lowest reported temperatures of growth, most of all on the nitrides, against 79 K for guessing their median. In 11 temperatures of decomposition, many only bounds and none on Cu or Ni, it was off by 264 K (51%; +264 K), or 135 K (26%; +84 K) with graphite, against 66 K. Those figures count as 650 °C the 2 that didn't grow below that, and the 7 that didn't decompose (1 with graphite)."], "members": [{"member": "Si2Cl6 and then H2", "note": "None up to 923 K in optB88-vdW and RPBE. With shared crowding, none. The cycles already deposit from 573 K in rev-vdW-DF2 (solid SiC) and 623 K in r²SCAN+rVV10 (solid SiC), and only the favouring of that solid keeps this from counting. How much of it would form wasn't calculated. At 325 °C rev-vdW-DF2 favours solid SiO2 after Co(acac)3, by 0.79 eV an atom; and C after Si2Cl6, by 0.70 eV an atom. The model keeps such atoms on top, for another dose to remove, so a real film may be less pure, or that solid. The precursor's carbon has no sink in the model's main runs, so any that stays shuts the face, and limits the growth by assumption. A lack of deposition by the precursor alone, or a window's upper end, is therefore no sign that it's stable. In the other limit, if its carbon can also become graphite with no barrier, which may be too easy, the precursor alone first goes on depositing at 325 °C in rev-vdW-DF2. Only bare C atoms and chains become graphite, so any other fragments can jam the face, and delay that by over 100 K. ", "rev-vdW-DF2": 598.0, "r²SCAN+rVV10": 673.0}, {"member": "Si2H6", "note": "None up to 923 K in rev-vdW-DF2, r²SCAN+rVV10, optB88-vdW and RPBE. The precursor's carbon has no sink in the model's main runs, so any that stays shuts the face, and limits the growth by assumption. A lack of deposition by the precursor alone, or a window's upper end, is therefore no sign that it's stable. In the other limit, if its carbon can also become graphite with no barrier, which may be too easy, the precursor alone first goes on depositing at 325 °C in rev-vdW-DF2. Only bare C atoms and chains become graphite, so any other fragments can jam the face, and delay that by over 100 K."}, {"member": "Si3H8", "note": "None up to 923 K in rev-vdW-DF2, r²SCAN+rVV10, optB88-vdW and RPBE. The precursor's carbon has no sink in the model's main runs, so any that stays shuts the face, and limits the growth by assumption. A lack of deposition by the precursor alone, or a window's upper end, is therefore no sign that it's stable. In the other limit, if its carbon can also become graphite with no barrier, which may be too easy, the precursor alone first goes on depositing at 325 °C in rev-vdW-DF2. Only bare C atoms and chains become graphite, so any other fragments can jam the face, and delay that by over 100 K."}, {"member": "SiCl4 and then H2", "note": "None up to 923 K in RPBE. With shared crowding, none. The cycles already deposit from 573 K in rev-vdW-DF2 (solid SiC) and 573 K in optB88-vdW (solid SiC), and only the favouring of that solid keeps this from counting. How much of it would form wasn't calculated. At 375 °C rev-vdW-DF2 favours solid C after Co(acac)3, by 0.80 eV an atom; and SiO2 after SiCl4, by 0.83 eV an atom. The model keeps such atoms on top, for another dose to remove, so a real film may be less pure, or that solid. At 475 °C in rev-vdW-DF2; 425 °C in optB88-vdW the deposit's ratio of Si to Co is over an eighth off 1, so some or all of it is another silicide or the metal, though it counts as CoSi. The precursor's carbon has no sink in the model's main runs, so any that stays shuts the face, and limits the growth by assumption. A lack of deposition by the precursor alone, or a window's upper end, is therefore no sign that it's stable. In the other limit, if its carbon can also become graphite with no barrier, which may be too easy, the precursor alone first goes on depositing at 325 °C in rev-vdW-DF2. Only bare C atoms and chains become graphite, so any other fragments can jam the face, and delay that by over 100 K. ", "rev-vdW-DF2": 598.0, "r²SCAN+rVV10": 673.0, "optB88-vdW": 623.0}, {"member": "SiH2Cl2", "note": "None up to 923 K in rev-vdW-DF2, r²SCAN+rVV10, optB88-vdW and RPBE. The precursor's carbon has no sink in the model's main runs, so any that stays shuts the face, and limits the growth by assumption. A lack of deposition by the precursor alone, or a window's upper end, is therefore no sign that it's stable. In the other limit, if its carbon can also become graphite with no barrier, which may be too easy, the precursor alone first goes on depositing at 325 °C in rev-vdW-DF2. Only bare C atoms and chains become graphite, so any other fragments can jam the face, and delay that by over 100 K. "}, {"member": "SiH2I2", "note": "None up to 923 K in rev-vdW-DF2, r²SCAN+rVV10, optB88-vdW and RPBE. The precursor's carbon has no sink in the model's main runs, so any that stays shuts the face, and limits the growth by assumption. A lack of deposition by the precursor alone, or a window's upper end, is therefore no sign that it's stable. In the other limit, if its carbon can also become graphite with no barrier, which may be too easy, the precursor alone first goes on depositing at 325 °C in rev-vdW-DF2. Only bare C atoms and chains become graphite, so any other fragments can jam the face, and delay that by over 100 K. "}, {"member": "SiH3CH3", "note": "None up to 923 K in rev-vdW-DF2, r²SCAN+rVV10, optB88-vdW and RPBE. The precursor's carbon has no sink in the model's main runs, so any that stays shuts the face, and limits the growth by assumption. A lack of deposition by the precursor alone, or a window's upper end, is therefore no sign that it's stable. In the other limit, if its carbon can also become graphite with no barrier, which may be too easy, the precursor alone first goes on depositing at 325 °C in rev-vdW-DF2. Only bare C atoms and chains become graphite, so any other fragments can jam the face, and delay that by over 100 K."}, {"member": "SiH3Cl", "note": "None up to 923 K in rev-vdW-DF2, r²SCAN+rVV10, optB88-vdW and RPBE. The precursor's carbon has no sink in the model's main runs, so any that stays shuts the face, and limits the growth by assumption. A lack of deposition by the precursor alone, or a window's upper end, is therefore no sign that it's stable. In the other limit, if its carbon can also become graphite with no barrier, which may be too easy, the precursor alone first goes on depositing at 325 °C in rev-vdW-DF2. Only bare C atoms and chains become graphite, so any other fragments can jam the face, and delay that by over 100 K."}, {"member": "SiH3N(CH3)2", "note": "None up to 923 K in rev-vdW-DF2, r²SCAN+rVV10, optB88-vdW and RPBE. The precursor's carbon has no sink in the model's main runs, so any that stays shuts the face, and limits the growth by assumption. A lack of deposition by the precursor alone, or a window's upper end, is therefore no sign that it's stable. In the other limit, if its carbon can also become graphite with no barrier, which may be too easy, the precursor alone first goes on depositing at 325 °C in rev-vdW-DF2. Only bare C atoms and chains become graphite, so any other fragments can jam the face, and delay that by over 100 K."}, {"member": "SiH4", "note": "None up to 923 K in rev-vdW-DF2, r²SCAN+rVV10, optB88-vdW and RPBE. The precursor's carbon has no sink in the model's main runs, so any that stays shuts the face, and limits the growth by assumption. A lack of deposition by the precursor alone, or a window's upper end, is therefore no sign that it's stable. In the other limit, if its carbon can also become graphite with no barrier, which may be too easy, the precursor alone first goes on depositing at 325 °C in rev-vdW-DF2. Only bare C atoms and chains become graphite, so any other fragments can jam the face, and delay that by over 100 K."}, {"member": "SiH4 and then H2", "note": "None up to 923 K in rev-vdW-DF2, r²SCAN+rVV10, optB88-vdW and RPBE. The precursor's carbon has no sink in the model's main runs, so any that stays shuts the face, and limits the growth by assumption. A lack of deposition by the precursor alone, or a window's upper end, is therefore no sign that it's stable. In the other limit, if its carbon can also become graphite with no barrier, which may be too easy, the precursor alone first goes on depositing at 325 °C in rev-vdW-DF2. Only bare C atoms and chains become graphite, so any other fragments can jam the face, and delay that by over 100 K."}, {"member": "SiHCl3 and then H2", "note": "None up to 923 K in optB88-vdW and RPBE. With shared crowding, 573 K. The cycles already deposit from 573 K in rev-vdW-DF2 (solid SiC), and only the favouring of that solid keeps this from counting. How much of it would form wasn't calculated. At 375 °C rev-vdW-DF2 favours solid C after Co(acac)3, by 0.80 eV an atom; and C after SiHCl3, by 0.85 eV an atom. The model keeps such atoms on top, for another dose to remove, so a real film may be less pure, or that solid. The precursor's carbon has no sink in the model's main runs, so any that stays shuts the face, and limits the growth by assumption. A lack of deposition by the precursor alone, or a window's upper end, is therefore no sign that it's stable. In the other limit, if its carbon can also become graphite with no barrier, which may be too easy, the precursor alone first goes on depositing at 325 °C in rev-vdW-DF2. Only bare C atoms and chains become graphite, so any other fragments can jam the face, and delay that by over 100 K. Up to 400 °C the film is etched as CoCl2 in only some functionals (375 to 400 °C in optB88-vdW; 325 to 400 °C in RPBE), so that may be their error. At 325 °C that gas's vapour pressure is about 1e-1 Pa in rev-vdW-DF2, 1e-4 Pa in r²SCAN+rVV10, 1e-2 Pa in optB88-vdW and 1e9 Pa in RPBE.", "rev-vdW-DF2": 598.0, "r²SCAN+rVV10": 623.0}], "agreement": {"margin": 25.0, "all methods": {"on_each_member's_sign": {"agree": 3, "disagree": 0}, "on_each_pair's_order": {"agree": 0, "disagree": 0, "too_close_to_tell": 3}}, "r²SCAN+rVV10 against rev-vdW-DF2": {"on_each_member's_sign": {"agree": 3, "disagree": 0}, "on_each_pair's_order": {"agree": 0, "disagree": 0, "too_close_to_tell": 3}, "mean_difference": 58.3, "mean_absolute_difference_as_percent_of_the_mean_size": 9.8, "mean_absolute_difference_in_changes_between_members_as_percent_of_their_mean_size": null}}}, {"quantity": "the width of the film's window of self-limited growth up to 400 °C, in K (25 for each temperature in it)", "methods_and_checks": ["Our own mean-field simulations of thermal ALD on one face of the film, every 25 °C from 50 to 650 °C, with rate constants from plane-wave DFT: rev-vdW-DF2's structures and vibrations, and each functional's single points. Doses are 10 Pa of the precursor for 2 s and 100 Pa of each co-reactant for 10 s. optB88-vdW is close kin to rev-vdW-DF2, and RPBE has no dispersion, which can give a molecule a false barrier to landing. The model has only the film's own surface and buries free carbon only where a quantity says so, so it can miss the decomposition that ends a real window. It assumes that by-products never return, so that an uphill cycle can run, that a dose of Si or B limits itself, and that just one layer of a compound film can react in a cycle, and mixes freely. It also assumes that H and a co-reactant's own species don't crowd the precursor's, though in DFT's layers they do. Many windows rest on that, so a note gives rev-vdW-DF2's value with shared crowding where it differs. Each cycle has its own list of steps, whose choice can change a carbon-bearing precursor's growth hundreds of times, and decide whether there is any. A full layer can jam, since a step's products need their whole size in it, which can give a false lack of growth. Growth can be very sensitive to those sizes: making one residue 7% smaller cut one cycle's a hundredfold, and giving fragments that differ only in H their own sizes, in place of one, moved some onsets by over 200 K, in several functionals alike. Growth counts as the film's where it's near its composition, the precursor doesn't go on depositing with its residues, and no one foreign solid stays favoured, with over one atom a nm² of its foreign elements on the face, through all the doses (in unlimited growth, the precursor's) of the last cycle, or of most of the last ones where they swing. One usually is after some dose, so a real film may be impure. Growth doesn't count as self-limited where a longer dose of the precursor, or of a co-reactant with Al or Zn, was found to raise the deposit steeply, to several layers. All four functionals put every checked deposition from a halide, a carbonyl or RuO4 too far uphill, by about half of its enthalpy's mean size, so a lack of growth, or etching, may be false even where they agree. This model missed our pass mark against published processes (70% of each outcome right, and temperatures within 50 K, better than guessing their median and 75% in order). So did an earlier version, whose cases guided its changes. It ran at its own doses, on flat faces, and is fitted to no case, but wasn't built blind to any. Growth counted, self-limited or not, at any temperature that the paper tried, unless one foreign solid stayed favoured. The figures are rev-vdW-DF2's. Its new cases are too few for a pass. Of 6 processes that grew the metal, it grew it in 3, but all of those are just old cases with one more dose. In 6 that grew an oxide or a nitride, it grew no metal, but nothing else either. For 7 precursors, its temperatures of decomposition were a mean 219 K from the published ones (42% of the absolute temperature; +162 K with its sign), or 120 K (23%; +40 K) if their carbon can become graphite, against 85 K for guessing their median. Many of the published ones are only upper bounds, and one is disputed. On the old cases, which are no test of the changes, it grew the metal in 19 of the 24 that did (RPBE in 4, and rev-vdW-DF2 in 2 if every adsorbate crowds every other), and wrongly in 3 of the 11 that didn't. It was off by 78 K (16%; +58 K) in 18 lowest reported temperatures of growth, against 47 K for guessing, and by 267 K (50%; +255 K) in 8 of decomposition, or 126 K (24%; +37 K) with graphite, against 86 K. Temperatures outside 50 to 650 °C count as those ends, and without graphite 9 of the 15 precursors didn't decompose below 650 °C. Most of the processes that grew the metal burn the ligands of Ru, Rh or Ir, and none confirms the model's growth from a chloride, or of a silicide or an aluminide. The model also missed our pass mark on published processes for Co, Cu, Ni, Pt, W and four nitrides, with no silicide or aluminide among them. They were listed beforehand, but the model was then changed after runs on closely related cycles, and a few weren't calculated. In rev-vdW-DF2 it grew the metal in 13 of 15 that did (7 if every adsorbate crowds every other, and 4 in RPBE), though two of those were only a Cu precursor's own decomposition. The count stayed at 13 until more of nitrogen's steps were added, which made it 14, but that came after these results had been seen, so the gain is no test. It grew the metal in just 2 of 12 more that had been set aside as poorer tests. It grew a conducting nitride in 2 of 10 that did, and only from 450 °C. Of 28 that gave an oxide, another nitride or nothing, it wrongly grew the conductor in 11 (4 with that crowding), and nothing in 14. With O₂ or O₃ as the only co-reactant, all 12 processes of Co, Cu, Ni and W really gave oxides, but it gave the metal in 7. It was off by a mean 122 K (23% of the absolute temperature; +89 K with its sign) in 11 lowest reported temperatures of growth, most of all on the nitrides, against 79 K for guessing their median. In 11 temperatures of decomposition, many only bounds and none on Cu or Ni, it was off by 264 K (51%; +264 K), or 135 K (26%; +84 K) with graphite, against 66 K. Those figures count as 650 °C the 2 that didn't grow below that, and the 7 that didn't decompose (1 with graphite)."], "members": [{"member": "Si2Cl6 and then H2", "note": "With shared crowding, 0 K. The precursor's own deposition leaves 0 K of rev-vdW-DF2's window if its carbon can also become graphite with no barrier. At 325 °C rev-vdW-DF2 favours solid SiO2 after Co(acac)3, by 0.79 eV an atom; and C after Si2Cl6, by 0.70 eV an atom. The model keeps such atoms on top, for another dose to remove, so a real film may be less pure, or that solid. The precursor's carbon has no sink in the model's main runs, so any that stays shuts the face, and limits the growth by assumption. A lack of deposition by the precursor alone, or a window's upper end, is therefore no sign that it's stable. In the other limit, if its carbon can also become graphite with no barrier, which may be too easy, the precursor alone first goes on depositing at 325 °C in rev-vdW-DF2. Only bare C atoms and chains become graphite, so any other fragments can jam the face, and delay that by over 100 K. ", "rev-vdW-DF2": 25.0, "r²SCAN+rVV10": 25.0, "optB88-vdW": 0.0, "RPBE": 0.0}, {"member": "Si2H6", "note": "The precursor's carbon has no sink in the model's main runs, so any that stays shuts the face, and limits the growth by assumption. A lack of deposition by the precursor alone, or a window's upper end, is therefore no sign that it's stable. In the other limit, if its carbon can also become graphite with no barrier, which may be too easy, the precursor alone first goes on depositing at 325 °C in rev-vdW-DF2. Only bare C atoms and chains become graphite, so any other fragments can jam the face, and delay that by over 100 K.", "rev-vdW-DF2": 0.0, "r²SCAN+rVV10": 0.0, "optB88-vdW": 0.0, "RPBE": 0.0}, {"member": "Si3H8", "note": "The precursor's carbon has no sink in the model's main runs, so any that stays shuts the face, and limits the growth by assumption. A lack of deposition by the precursor alone, or a window's upper end, is therefore no sign that it's stable. In the other limit, if its carbon can also become graphite with no barrier, which may be too easy, the precursor alone first goes on depositing at 325 °C in rev-vdW-DF2. Only bare C atoms and chains become graphite, so any other fragments can jam the face, and delay that by over 100 K.", "rev-vdW-DF2": 0.0, "r²SCAN+rVV10": 0.0, "optB88-vdW": 0.0, "RPBE": 0.0}, {"member": "SiCl4 and then H2", "note": "With shared crowding, 0 K. The precursor's own deposition leaves 0 K of rev-vdW-DF2's window if its carbon can also become graphite with no barrier. At 375 °C rev-vdW-DF2 favours solid C after Co(acac)3, by 0.80 eV an atom; and SiO2 after SiCl4, by 0.83 eV an atom. The model keeps such atoms on top, for another dose to remove, so a real film may be less pure, or that solid. At 475 °C in rev-vdW-DF2; 425 °C in optB88-vdW the deposit's ratio of Si to Co is over an eighth off 1, so some or all of it is another silicide or the metal, though it counts as CoSi. The precursor's carbon has no sink in the model's main runs, so any that stays shuts the face, and limits the growth by assumption. A lack of deposition by the precursor alone, or a window's upper end, is therefore no sign that it's stable. In the other limit, if its carbon can also become graphite with no barrier, which may be too easy, the precursor alone first goes on depositing at 325 °C in rev-vdW-DF2. Only bare C atoms and chains become graphite, so any other fragments can jam the face, and delay that by over 100 K. ", "rev-vdW-DF2": 100.0, "r²SCAN+rVV10": 25.0, "optB88-vdW": 75.0, "RPBE": 0.0}, {"member": "SiH2Cl2", "note": "The precursor's carbon has no sink in the model's main runs, so any that stays shuts the face, and limits the growth by assumption. A lack of deposition by the precursor alone, or a window's upper end, is therefore no sign that it's stable. In the other limit, if its carbon can also become graphite with no barrier, which may be too easy, the precursor alone first goes on depositing at 325 °C in rev-vdW-DF2. Only bare C atoms and chains become graphite, so any other fragments can jam the face, and delay that by over 100 K. ", "rev-vdW-DF2": 0.0, "r²SCAN+rVV10": 0.0, "optB88-vdW": 0.0, "RPBE": 0.0}, {"member": "SiH2I2", "note": "The precursor's carbon has no sink in the model's main runs, so any that stays shuts the face, and limits the growth by assumption. A lack of deposition by the precursor alone, or a window's upper end, is therefore no sign that it's stable. In the other limit, if its carbon can also become graphite with no barrier, which may be too easy, the precursor alone first goes on depositing at 325 °C in rev-vdW-DF2. Only bare C atoms and chains become graphite, so any other fragments can jam the face, and delay that by over 100 K. ", "rev-vdW-DF2": 0.0, "r²SCAN+rVV10": 0.0, "optB88-vdW": 0.0, "RPBE": 0.0}, {"member": "SiH3CH3", "note": "The precursor's carbon has no sink in the model's main runs, so any that stays shuts the face, and limits the growth by assumption. A lack of deposition by the precursor alone, or a window's upper end, is therefore no sign that it's stable. In the other limit, if its carbon can also become graphite with no barrier, which may be too easy, the precursor alone first goes on depositing at 325 °C in rev-vdW-DF2. Only bare C atoms and chains become graphite, so any other fragments can jam the face, and delay that by over 100 K.", "rev-vdW-DF2": 0.0, "r²SCAN+rVV10": 0.0, "optB88-vdW": 0.0, "RPBE": 0.0}, {"member": "SiH3Cl", "note": "The precursor's carbon has no sink in the model's main runs, so any that stays shuts the face, and limits the growth by assumption. A lack of deposition by the precursor alone, or a window's upper end, is therefore no sign that it's stable. In the other limit, if its carbon can also become graphite with no barrier, which may be too easy, the precursor alone first goes on depositing at 325 °C in rev-vdW-DF2. Only bare C atoms and chains become graphite, so any other fragments can jam the face, and delay that by over 100 K.", "rev-vdW-DF2": 0.0, "r²SCAN+rVV10": 0.0, "optB88-vdW": 0.0, "RPBE": 0.0}, {"member": "SiH3N(CH3)2", "note": "The precursor's carbon has no sink in the model's main runs, so any that stays shuts the face, and limits the growth by assumption. A lack of deposition by the precursor alone, or a window's upper end, is therefore no sign that it's stable. In the other limit, if its carbon can also become graphite with no barrier, which may be too easy, the precursor alone first goes on depositing at 325 °C in rev-vdW-DF2. Only bare C atoms and chains become graphite, so any other fragments can jam the face, and delay that by over 100 K.", "rev-vdW-DF2": 0.0, "r²SCAN+rVV10": 0.0, "optB88-vdW": 0.0, "RPBE": 0.0}, {"member": "SiH4", "note": "The precursor's carbon has no sink in the model's main runs, so any that stays shuts the face, and limits the growth by assumption. A lack of deposition by the precursor alone, or a window's upper end, is therefore no sign that it's stable. In the other limit, if its carbon can also become graphite with no barrier, which may be too easy, the precursor alone first goes on depositing at 325 °C in rev-vdW-DF2. Only bare C atoms and chains become graphite, so any other fragments can jam the face, and delay that by over 100 K.", "rev-vdW-DF2": 0.0, "r²SCAN+rVV10": 0.0, "optB88-vdW": 0.0, "RPBE": 0.0}, {"member": "SiH4 and then H2", "note": "The precursor's carbon has no sink in the model's main runs, so any that stays shuts the face, and limits the growth by assumption. A lack of deposition by the precursor alone, or a window's upper end, is therefore no sign that it's stable. In the other limit, if its carbon can also become graphite with no barrier, which may be too easy, the precursor alone first goes on depositing at 325 °C in rev-vdW-DF2. Only bare C atoms and chains become graphite, so any other fragments can jam the face, and delay that by over 100 K.", "rev-vdW-DF2": 0.0, "r²SCAN+rVV10": 0.0, "optB88-vdW": 0.0, "RPBE": 0.0}, {"member": "SiHCl3 and then H2", "note": "With shared crowding, 125 K. The precursor's own deposition leaves 0 K of rev-vdW-DF2's window if its carbon can also become graphite with no barrier. At 375 °C rev-vdW-DF2 favours solid C after Co(acac)3, by 0.80 eV an atom; and C after SiHCl3, by 0.85 eV an atom. The model keeps such atoms on top, for another dose to remove, so a real film may be less pure, or that solid. The precursor's carbon has no sink in the model's main runs, so any that stays shuts the face, and limits the growth by assumption. A lack of deposition by the precursor alone, or a window's upper end, is therefore no sign that it's stable. In the other limit, if its carbon can also become graphite with no barrier, which may be too easy, the precursor alone first goes on depositing at 325 °C in rev-vdW-DF2. Only bare C atoms and chains become graphite, so any other fragments can jam the face, and delay that by over 100 K. Up to 400 °C the film is etched as CoCl2 in only some functionals (375 to 400 °C in optB88-vdW; 325 to 400 °C in RPBE), so that may be their error. At 325 °C that gas's vapour pressure is about 1e-1 Pa in rev-vdW-DF2, 1e-4 Pa in r²SCAN+rVV10, 1e-2 Pa in optB88-vdW and 1e9 Pa in RPBE.", "rev-vdW-DF2": 100.0, "r²SCAN+rVV10": 75.0, "optB88-vdW": 0.0, "RPBE": 0.0}], "agreement": {"margin": 25.0, "all methods but RPBE": {"on_each_member's_sign": {"agree": 0, "disagree": 0, "too_close_to_tell": 12}, "on_each_pair's_order": {"agree": 0, "disagree": 1, "too_close_to_tell": 65}}, "all methods": {"on_each_member's_sign": {"agree": 0, "disagree": 0, "too_close_to_tell": 12}, "on_each_pair's_order": {"agree": 0, "disagree": 1, "too_close_to_tell": 65}}, "r²SCAN+rVV10 against rev-vdW-DF2": {"on_each_member's_sign": {"agree": 1, "disagree": 0, "too_close_to_tell": 11}, "on_each_pair's_order": {"agree": 10, "disagree": 0, "too_close_to_tell": 56}, "mean_difference": -8.33, "mean_absolute_difference_as_percent_of_the_mean_size": null, "mean_absolute_difference_in_changes_between_members_as_percent_of_their_mean_size": 48.3}, "optB88-vdW against rev-vdW-DF2": {"on_each_member's_sign": {"agree": 1, "disagree": 0, "too_close_to_tell": 11}, "on_each_pair's_order": {"agree": 10, "disagree": 0, "too_close_to_tell": 56}, "mean_difference": -12.5, "mean_absolute_difference_as_percent_of_the_mean_size": null, "mean_absolute_difference_in_changes_between_members_as_percent_of_their_mean_size": 69.0}, "RPBE against rev-vdW-DF2": {"on_each_member's_sign": {"agree": 0, "disagree": 0, "too_close_to_tell": 12}, "on_each_pair's_order": {"agree": 0, "disagree": 0, "too_close_to_tell": 66}, "mean_difference": -18.8, "mean_absolute_difference_as_percent_of_the_mean_size": null, "mean_absolute_difference_in_changes_between_members_as_percent_of_their_mean_size": 100.0}}}]}